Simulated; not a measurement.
{"series": "Selective deposition: Ru(EtCp)₂ [bis(ethylcyclopentadienyl)ruthenium] on a layer of each inhibitor on Mo(110), with half a layer of O in threefold hollows (2×1)", "what_changes": "the inhibitor", "about": "These values are gathered from the members' own records, and the series may have further members that aren't given here. A pair of members is compared in the methods that have both. The methods disagree on it if two put it in opposite orders, each by more than any stated margin, and it's otherwise too close to tell if one is within that margin. Signs are counted likewise. A percentage is null where the mean size is within the margin. Agreement between methods doesn't show that they're right.", "quantities": [{"quantity": "the whole precursor's adsorption energy on the full layer, in eV", "methods_and_checks": ["Plane-wave PAW DFT on slabs in the DFT code. Learned potentials proposed the structures, r²SCAN+rVV10 converged them, and any other method is a single point on those. Energies have no zero-point terms. Each member has the fastest of its searched reactions, by transition-state theory at 250 °C and 10 Pa, so the sort can change along the series. A product can fall back until its by-product leaves, or until a further step uses it up, which is assumed to take a second. An H atom that splits off an arriving molecule on a metal is assumed not to return. The layer is one packing in a small periodic cell, on an ideal slab, and a missing molecule repeats in every cell. A real layer has a range of gaps, and boundaries and dirt, and can spread aside to make room. A co-reactant can also change it, as by hydrolysing a silane's remaining ligands. So these numbers don't say whether a real film grows. No barrier in a layer has been checked against a measurement. Forty cases on layers were searched again, from another seed and with twice the effort. In r²SCAN+rVV10, 76 bound states moved by 0.06 eV on average (5% of the binding), and three were lower by 0.2 to 0.9 eV. 126 reactions' tops moved by 0.15 eV (13% of their mean distance from the gas's level): 12 were lower by 0.2 to 1.3 eV, and 14 higher by 0.2 to 1.0. So the fastest rate at 250 °C moved over a hundredfold on 17 of 75 faces. Both searches share their potentials and their rules for sites, and can miss the same path. These are calculated steps on ideal slabs, and no forecast of whether or where a film grows, even where the methods agree. A rule that we built on such steps called 22 of 50 published cases of selective deposition rightly (44%), where always saying “no selectivity” gets 25."], "members": [{"member": "BuSH [butanethiol]", "r²SCAN+rVV10": -0.83, "rev-vdW-DF2": -0.71, "optB88-vdW": -1.03}, {"member": "SiMe₃(NMe₂) [(dimethylamino)trimethylsilane]", "r²SCAN+rVV10": -0.92, "rev-vdW-DF2": -0.79, "optB88-vdW": -1.09}, {"member": "aniline", "r²SCAN+rVV10": -0.71, "rev-vdW-DF2": -0.6, "optB88-vdW": -0.86}], "agreement": {"margin": 0.1, "all methods": {"on_each_member's_sign": {"agree": 3, "disagree": 0}, "on_each_pair's_order": {"agree": 2, "disagree": 0, "too_close_to_tell": 1}}, "rev-vdW-DF2 against r²SCAN+rVV10": {"on_each_member's_sign": {"agree": 3, "disagree": 0}, "on_each_pair's_order": {"agree": 2, "disagree": 0, "too_close_to_tell": 1}, "mean_difference": 0.12, "mean_absolute_difference_as_percent_of_the_mean_size": 14.6, "mean_absolute_difference_in_changes_between_members_as_percent_of_their_mean_size": 9.5}, "optB88-vdW against r²SCAN+rVV10": {"on_each_member's_sign": {"agree": 3, "disagree": 0}, "on_each_pair's_order": {"agree": 2, "disagree": 0, "too_close_to_tell": 1}, "mean_difference": -0.173, "mean_absolute_difference_as_percent_of_the_mean_size": 21.1, "mean_absolute_difference_in_changes_between_members_as_percent_of_their_mean_size": 23.8}}}, {"quantity": "the energy of the fastest reaction's top on the full layer, from the reactants, in eV", "methods_and_checks": ["Plane-wave PAW DFT on slabs in the DFT code. Learned potentials proposed the structures, r²SCAN+rVV10 converged them, and any other method is a single point on those. Energies have no zero-point terms. Each member has the fastest of its searched reactions, by transition-state theory at 250 °C and 10 Pa, so the sort can change along the series. A product can fall back until its by-product leaves, or until a further step uses it up, which is assumed to take a second. An H atom that splits off an arriving molecule on a metal is assumed not to return. The layer is one packing in a small periodic cell, on an ideal slab, and a missing molecule repeats in every cell. A real layer has a range of gaps, and boundaries and dirt, and can spread aside to make room. A co-reactant can also change it, as by hydrolysing a silane's remaining ligands. So these numbers don't say whether a real film grows. No barrier in a layer has been checked against a measurement. Forty cases on layers were searched again, from another seed and with twice the effort. In r²SCAN+rVV10, 76 bound states moved by 0.06 eV on average (5% of the binding), and three were lower by 0.2 to 0.9 eV. 126 reactions' tops moved by 0.15 eV (13% of their mean distance from the gas's level): 12 were lower by 0.2 to 1.3 eV, and 14 higher by 0.2 to 1.0. So the fastest rate at 250 °C moved over a hundredfold on 17 of 75 faces. Both searches share their potentials and their rules for sites, and can miss the same path. These are calculated steps on ideal slabs, and no forecast of whether or where a film grows, even where the methods agree. A rule that we built on such steps called 22 of 50 published cases of selective deposition rightly (44%), where always saying “no selectivity” gets 25."], "members": [{"member": "BuSH [butanethiol]", "note": "[C₄H₉S]* + Ru(EtCp)₂ → EtCp* + [C₄H₉S]Ru(EtCp), where the inhibitor's group is in square brackets. It rises to its products. Its product has a C₇H₉ with no bond to the face or the layer. Whether that would stay wasn't calculated."}, {"member": "SiMe₃(NMe₂) [(dimethylamino)trimethylsilane]", "note": "Ru(EtCp)₂ → C₁₄H₁₇Ru* + H*, by C–H scission, on the face's metal atoms. Somewhere on its path inhibitors have moved across the face, with no barrier calculated for that.", "r²SCAN+rVV10": 0.36, "rev-vdW-DF2": 0.6, "optB88-vdW": 0.38}, {"member": "aniline", "note": "Ru(EtCp)₂ → C₁₄H₁₇Ru* + H*, by C–H scission, on the face's metal atoms.", "r²SCAN+rVV10": 2.46, "rev-vdW-DF2": 2.66, "optB88-vdW": 2.48}], "agreement": {"margin": 0.1, "all methods": {"on_each_member's_sign": {"agree": 2, "disagree": 0}, "on_each_pair's_order": {"agree": 1, "disagree": 0}}, "rev-vdW-DF2 against r²SCAN+rVV10": {"on_each_member's_sign": {"agree": 2, "disagree": 0}, "on_each_pair's_order": {"agree": 1, "disagree": 0}, "mean_difference": 0.22, "mean_absolute_difference_as_percent_of_the_mean_size": 15.6, "mean_absolute_difference_in_changes_between_members_as_percent_of_their_mean_size": 1.9}, "optB88-vdW against r²SCAN+rVV10": {"on_each_member's_sign": {"agree": 2, "disagree": 0}, "on_each_pair's_order": {"agree": 1, "disagree": 0}, "mean_difference": 0.02, "mean_absolute_difference_as_percent_of_the_mean_size": 1.4, "mean_absolute_difference_in_changes_between_members_as_percent_of_their_mean_size": 0.0}}}, {"quantity": "the whole precursor's adsorption energy on the layer with one molecule missing, in eV", "methods_and_checks": ["Plane-wave PAW DFT on slabs in the DFT code. Learned potentials proposed the structures, r²SCAN+rVV10 converged them, and any other method is a single point on those. Energies have no zero-point terms. Each member has the fastest of its searched reactions, by transition-state theory at 250 °C and 10 Pa, so the sort can change along the series. A product can fall back until its by-product leaves, or until a further step uses it up, which is assumed to take a second. An H atom that splits off an arriving molecule on a metal is assumed not to return. The layer is one packing in a small periodic cell, on an ideal slab, and a missing molecule repeats in every cell. A real layer has a range of gaps, and boundaries and dirt, and can spread aside to make room. A co-reactant can also change it, as by hydrolysing a silane's remaining ligands. So these numbers don't say whether a real film grows. No barrier in a layer has been checked against a measurement. Forty cases on layers were searched again, from another seed and with twice the effort. In r²SCAN+rVV10, 76 bound states moved by 0.06 eV on average (5% of the binding), and three were lower by 0.2 to 0.9 eV. 126 reactions' tops moved by 0.15 eV (13% of their mean distance from the gas's level): 12 were lower by 0.2 to 1.3 eV, and 14 higher by 0.2 to 1.0. So the fastest rate at 250 °C moved over a hundredfold on 17 of 75 faces. Both searches share their potentials and their rules for sites, and can miss the same path. These are calculated steps on ideal slabs, and no forecast of whether or where a film grows, even where the methods agree. A rule that we built on such steps called 22 of 50 published cases of selective deposition rightly (44%), where always saying “no selectivity” gets 25."], "members": [{"member": "BuSH [butanethiol]", "note": "The full layer's own pose binds less well without the missing molecule.", "r²SCAN+rVV10": -0.65, "rev-vdW-DF2": -0.57, "optB88-vdW": -0.85}, {"member": "SiMe₃(NMe₂) [(dimethylamino)trimethylsilane]", "r²SCAN+rVV10": -1.12, "rev-vdW-DF2": -0.98, "optB88-vdW": -1.29}, {"member": "aniline", "r²SCAN+rVV10": -0.81, "rev-vdW-DF2": -0.62, "optB88-vdW": -0.97}], "agreement": {"margin": 0.1, "all methods": {"on_each_member's_sign": {"agree": 3, "disagree": 0}, "on_each_pair's_order": {"agree": 2, "disagree": 0, "too_close_to_tell": 1}}, "rev-vdW-DF2 against r²SCAN+rVV10": {"on_each_member's_sign": {"agree": 3, "disagree": 0}, "on_each_pair's_order": {"agree": 2, "disagree": 0, "too_close_to_tell": 1}, "mean_difference": 0.137, "mean_absolute_difference_as_percent_of_the_mean_size": 15.9, "mean_absolute_difference_in_changes_between_members_as_percent_of_their_mean_size": 23.4}, "optB88-vdW against r²SCAN+rVV10": {"on_each_member's_sign": {"agree": 3, "disagree": 0}, "on_each_pair's_order": {"agree": 3, "disagree": 0}, "mean_difference": -0.177, "mean_absolute_difference_as_percent_of_the_mean_size": 20.5, "mean_absolute_difference_in_changes_between_members_as_percent_of_their_mean_size": 8.5}}}, {"quantity": "the energy of the fastest reaction's top on the layer with one molecule missing, from the reactants, in eV", "methods_and_checks": ["Plane-wave PAW DFT on slabs in the DFT code. Learned potentials proposed the structures, r²SCAN+rVV10 converged them, and any other method is a single point on those. Energies have no zero-point terms. Each member has the fastest of its searched reactions, by transition-state theory at 250 °C and 10 Pa, so the sort can change along the series. A product can fall back until its by-product leaves, or until a further step uses it up, which is assumed to take a second. An H atom that splits off an arriving molecule on a metal is assumed not to return. The layer is one packing in a small periodic cell, on an ideal slab, and a missing molecule repeats in every cell. A real layer has a range of gaps, and boundaries and dirt, and can spread aside to make room. A co-reactant can also change it, as by hydrolysing a silane's remaining ligands. So these numbers don't say whether a real film grows. No barrier in a layer has been checked against a measurement. Forty cases on layers were searched again, from another seed and with twice the effort. In r²SCAN+rVV10, 76 bound states moved by 0.06 eV on average (5% of the binding), and three were lower by 0.2 to 0.9 eV. 126 reactions' tops moved by 0.15 eV (13% of their mean distance from the gas's level): 12 were lower by 0.2 to 1.3 eV, and 14 higher by 0.2 to 1.0. So the fastest rate at 250 °C moved over a hundredfold on 17 of 75 faces. Both searches share their potentials and their rules for sites, and can miss the same path. These are calculated steps on ideal slabs, and no forecast of whether or where a film grows, even where the methods agree. A rule that we built on such steps called 22 of 50 published cases of selective deposition rightly (44%), where always saying “no selectivity” gets 25."], "members": [{"member": "BuSH [butanethiol]", "note": "Ru(EtCp)₂ → C₁₄H₁₇Ru* + H*, by C–H scission, on the face's metal atoms.", "r²SCAN+rVV10": 1.57, "rev-vdW-DF2": 1.71, "optB88-vdW": 1.43}, {"member": "SiMe₃(NMe₂) [(dimethylamino)trimethylsilane]", "note": "Ru(EtCp)₂ → C₁₄H₁₇Ru* + H*, by C–H scission, on the face's metal atoms.", "r²SCAN+rVV10": -0.31, "rev-vdW-DF2": -0.13, "optB88-vdW": -0.32}, {"member": "aniline", "note": "Ru(EtCp)₂ → C₁₄H₁₇Ru* + H*, by C–H scission, on the face's metal atoms.", "r²SCAN+rVV10": 0.72, "rev-vdW-DF2": 0.88, "optB88-vdW": 0.6}], "agreement": {"margin": 0.1, "all methods": {"on_each_member's_sign": {"agree": 3, "disagree": 0}, "on_each_pair's_order": {"agree": 3, "disagree": 0}}, "rev-vdW-DF2 against r²SCAN+rVV10": {"on_each_member's_sign": {"agree": 3, "disagree": 0}, "on_each_pair's_order": {"agree": 3, "disagree": 0}, "mean_difference": 0.16, "mean_absolute_difference_as_percent_of_the_mean_size": 18.5, "mean_absolute_difference_in_changes_between_members_as_percent_of_their_mean_size": 2.1}, "optB88-vdW against r²SCAN+rVV10": {"on_each_member's_sign": {"agree": 3, "disagree": 0}, "on_each_pair's_order": {"agree": 3, "disagree": 0}, "mean_difference": -0.09, "mean_absolute_difference_as_percent_of_the_mean_size": 10.4, "mean_absolute_difference_in_changes_between_members_as_percent_of_their_mean_size": 6.9}}}]}